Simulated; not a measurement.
{"material": "Pnma SrCaGe(001) on I4/mmm La₂O₂Te(101)", "family": "junctions of semiconductors and insulators", "design": {"substrate": "La2O2Te", "film": "SrCaGe", "fit": 1}, "method": "One abrupt interface between two stoichiometric slabs in vacuum, at 0 K, with the film strained to the substrate. Indices are on the axes of each space group's standard setting. Each crystal was relaxed beforehand in r²SCAN+rVV10 in VASP. The learned potential PET-MAD ranked its faces and endings, and with D3 chose the arrangement, and but for magnetic metals and some other magnets set the film's thinning and inner displacements and each slab's far face, which DFT holds as they are. r²SCAN+rVV10 in our DFT code (PAW, 480 eV, dipole correction) relaxed up to 6 Å on each side of the interface, and the same atoms of each slab alone, for up to three pairs of endings. The values are those of the pair with the highest work of separation less the cost of its two cuts, which is the potential's less what the bare slabs gain in DFT. Band edges are those of the unstrained bulk crystals in HSE06, plus any spin–orbit shift from r²SCAN in VASP, lined up by the atoms' potentials in each slab's middle, and followed to the interface along any field there.", "check_against_measurements": {"summary": "The valence offsets were compared with published measurements on 103 pairs, whatever face was measured, and the conduction offsets on 40, many of them derived from measured gaps. They were 0.91 and 0.93 eV off (root mean square). Half of the valence offsets were within 0.38 eV, but 19 missed by over 1 eV, and the worst by 3.9 eV. Sorted afterwards, those with a face that is said to be made neutral by a partly filled plane, or with a warning of a field, did no better than predicting no change, and those with a gap of over 6 eV were about 1.2 eV off. The work and the dipole are unchecked. About a fifth of the library was added after this comparison: most of its magnets, ordered alloys and semimetals, every crystal of over 24 atoms, and those with Pr, Nd or a noble gas.", "properties": {"valence offset": {"bar": "missed, with a mean error in a change of 0.92 eV, against a bar of 0.35 and 1.76 for predicting no change", "least_change_taken_as_resolved": "0.95 eV"}, "conduction offset": {"bar": "missed, with a mean error in a change of 0.70 eV, against a bar of 0.35 and 1.42 for predicting no change", "least_change_taken_as_resolved": "0.95 eV"}}}, "known_limit": "Our DFT code often warns that a k-mesh, which is shifted off Γ, lacks the crystal's symmetry. For 107 bulk crystals with that warning, the HSE06 gaps were within 0.1 eV of VASP's. Its effect on the slabs is untested.", "warnings": ["Nothing tests how far the two crystals would react in time, or whether this interface could be grown. Other faces, endings or oxygen contents can give very different values."], "caution": "Some of these results are doubtful; see the notes after them.", "substrate": {"formula": "La2O2Te", "space_group": "I4/mmm", "lattice_lengths_A": [4.113, 4.113, 13.07], "face": "(101)", "cells_in_the_ending": 1, "outer_planes_before_relaxing": "La, O at 0.4 Å, Te at 1.3 Å, O at 2.3 Å", "on_the_relaxed_bare_face": "each element's outermost atom lies at a depth of 0.0 Å for La, 0.1 Å for O and 1.1 Å for Te", "hse06_gap_eV": 2.62, "r2scan_rvv10_gap_without_spin_orbit_coupling_eV": 2.46, "spin_orbit_coupling_included": true, "bare_ionisation_energy_eV": 2.98, "bare_electron_affinity_eV": 0.37}, "film": {"formula": "SrCaGe", "space_group": "Pnma", "lattice_lengths_A": [8.089, 4.923, 9.116], "face": "(001)", "cells_in_the_ending": 1, "outer_planes_before_relaxing": "Sr, CaGe at 0.8 Å, CaGe at 2.5 Å", "on_the_relaxed_bare_face": "each element's outermost atom lies at a depth of 0.0 Å for Sr, 0.9 Å for Ge and 0.9 Å for Ca", "note": "The lattice lengths are the unstrained crystal's, and the bare levels the strained film's.", "hse06_gap_eV": 0.86, "r2scan_rvv10_gap_without_spin_orbit_coupling_eV": 0.73, "spin_orbit_coupling_included": true, "bare_ionisation_energy_eV": 2.56, "bare_electron_affinity_eV": 1.7}, "fit": "3 cells of SrCaGe(001) on 4 of La₂O₂Te(101), with [110] along [13-1], in 112.7 Å² and 190 atoms; the film is strained by −2.6% and −3.1% in the plane and +2.2% along its normal", "values": {"valence_offset_eV": 1.73, "conduction_offset_eV": -0.03, "work_of_separation_J_per_m2": 0.76, "shortest_distance_across_A": 2.47, "interface_dipole_eV": 1.31, "alignment": "between types I and II, as the two conduction edges are nearly level"}, "standard_errors": {}, "definitions": {"valence_offset_eV": "The film's valence edge less the substrate's.", "conduction_offset_eV": "The film's conduction edge less the substrate's.", "work_of_separation_J_per_m2": "The energy to part the interface into two relaxed slabs, with the film still strained.", "shortest_distance_across_A": "The shortest distance between an atom of the substrate and one of the film.", "interface_dipole_eV": "How far joining raises the film's levels against the substrate's, from where a common vacuum level puts them."}, "search": ["the learned potential PET-MAD, with D3's dispersion, relaxed 32 placings, and has a work of separation of 0.79 J/m² for this one", "La₂O₂Te ends, before relaxing and in one cell of its face, in La, O at 0.4 Å, Te at 1.3 Å, O at 2.3 Å", "SrCaGe ends, before relaxing and in one cell of its face, in Sr, CaGe at 0.8 Å, CaGe at 2.5 Å"], "other_endings": [], "bonding": "shortest distance across 2.47 Å (Sr–O, the film's atom first); contacts within 1.17 times their covalent radii and 0.7 Å of both atoms' shortest: Sr–O 1.8 per nm² at 2.47–2.60 Å, Ca–O 0.9 per nm² at 2.50 Å, Ge–La 2.7 per nm² at 3.00–3.55 Å, Sr–La 1.8 per nm² at 3.27–3.28 Å, Sr–Te 1.8 per nm² at 3.42–3.77 Å, Ca–Te 0.9 per nm² at 3.46 Å, Ca–La 2.7 per nm² at 3.90–4.11 Å", "structure": {"cell_A": [[-6.17, 6.851, 0.0], [-10.283, -6.851, 0.0], [0.0, 0.0, 56.0]], "symbols": "La O Te O La La O Te O La La O Te O La La O Te O La La O Te O La La O Te O La La O Te O La La O Te O La La O Te O La La O Te O La La O Te O La La O Te O La La O Te O La La O Te O La La O Te O La La O Te O La La O Te O La La O Te O La La O Te O La La O Te O La Sr Ge Ca Ca Ge Sr Sr Ge Ca Ca Ge Sr Sr Ge Ca Ca Ge Sr Sr Ge Ca Ca Ge Sr Sr Ge Ca Ca Ge Sr Sr Ge Ca Ca Ge Sr Sr Ge Ca Ca Ge Sr Sr Ge Ca Ca Ge Sr Sr Ge Ca Ca Ge Sr Sr Ge Ca Ca Ge Sr Sr Ge Ca Ca Ge Sr Sr Ge Ca Ca Ge Sr Sr Ge Ca Ca Ge Sr Sr Ge Ca Ca Ge Sr Sr Ge Ca Ca Ge Sr", "substrate_atoms": 100, "positions_from_the_learned_potential_A": [[-12.34, 0.4, 7.03], [-10.28, 1.4, 7.17], [-6.17, -2.04, 8.09], [-12.34, 1.13, 9.13], [-10.28, 2.3, 9.38], [-4.11, -0.61, 10.77], [-10.28, 0.58, 11.07], [-6.17, -3.15, 12.04], [-4.11, -0.03, 13.02], [-10.28, 1.11, 13.38], [-4.11, -1.79, 14.63], [-6.17, -0.65, 14.98], [-12.34, 2.47, 15.97], [-4.11, -1.26, 16.95], [-6.17, -0.12, 17.3], [-10.28, 3.83, 18.55], [-6.17, -1.88, 18.91], [-12.34, 1.23, 19.89], [-4.07, -2.47, 20.93], [-6.15, -1.28, 21.14], [-10.2, 2.71, 22.6], [-6.13, -3.08, 22.77], [-12.21, 0.55, 24.99], [-10.35, 3.54, 25.12], [-6.29, -2.47, 24.89], [-8.23, 0.4, 7.03], [-6.17, 1.4, 7.17], [-8.23, 4.81, 8.09], [-8.23, 1.13, 9.13], [-6.17, 2.3, 9.38], [-6.17, 6.24, 10.77], [-6.17, 0.58, 11.07], [-8.23, 3.7, 12.04], [-6.17, 6.82, 13.02], [-6.17, 1.11, 13.38], [-6.17, 5.06, 14.63], [-2.06, -0.65, 14.98], [-8.23, 2.47, 15.97], [-6.17, 5.59, 16.95], [-2.06, -0.12, 17.3], [-6.17, 3.83, 18.55], [-8.23, 4.97, 18.91], [-8.23, 1.23, 19.89], [-6.2, 4.36, 20.9], [-2.03, -1.29, 21.19], [-6.19, 2.76, 22.7], [-8.24, 3.89, 22.99], [-8.16, 0.12, 23.69], [-6.06, 3.68, 25.01], [-8.25, 4.6, 25.29], [-4.11, 0.4, 7.03], [-2.06, 1.4, 7.17], [-14.39, -2.04, 8.09], [-4.11, 1.13, 9.13], [-12.34, -4.55, 9.38], [-12.34, -0.61, 10.77], [-2.06, 0.58, 11.07], [-4.11, 3.7, 12.04], [-12.34, -0.03, 13.02], [-2.06, 1.11, 13.38], [-12.34, -1.79, 14.63], [-14.4, -0.65, 14.98], [-4.11, 2.47, 15.97], [-12.34, -1.26, 16.95], [-14.4, -0.12, 17.3], [-12.34, -3.02, 18.55], [-14.4, -1.88, 18.91], [-4.11, 1.23, 19.89], [-12.36, -2.4, 20.87], [-14.44, -1.27, 21.09], [-12.32, -4.13, 22.51], [-4.12, 3.89, 22.78], [-4.21, 0.29, 24.51], [-12.31, -3.11, 24.65], [-14.3, -2.07, 24.82], [-10.28, -6.45, 7.03], [-8.23, -5.45, 7.17], [-10.28, -2.04, 8.09], [-10.28, -5.72, 9.13], [-8.23, -4.55, 9.38], [-8.23, -0.61, 10.77], [-14.4, 0.58, 11.07], [-10.28, -3.15, 12.04], [-8.23, -0.03, 13.02], [-14.4, 1.11, 13.38], [-8.23, -1.79, 14.63], [-10.28, -0.65, 14.98], [-10.28, -4.38, 15.97], [-8.23, -1.26, 16.95], [-10.28, -0.12, 17.3], [-8.23, -3.02, 18.55], [-10.28, -1.88, 18.91], [-10.28, -5.62, 19.89], [-8.2, -2.42, 20.83], [-10.26, -1.26, 21.09], [-8.28, -4.2, 22.36], [-10.28, -3.01, 22.65], [-10.23, -6.68, 23.64], [-8.31, -3.5, 24.58], [-10.24, -2.12, 24.85], [-5.75, 1.63, 48.97], [-3.43, 3.42, 48.08], [-8.16, 4.85, 48.04], [-3.34, 0.9, 46.55], [-7.97, 2.31, 46.35], [-5.24, 3.97, 45.6], [-2.81, -1.75, 44.31], [-4.23, 1.18, 43.63], [-7.15, 2.05, 43.28], [-4.21, 3.67, 41.93], [-7.12, 4.54, 41.58], [-2.4, 0.63, 40.94], [-6.17, 1.77, 39.62], [-3.35, 3.4, 38.97], [-7.98, 4.81, 38.62], [-3.38, 0.91, 37.27], [-8.0, 2.32, 36.92], [-5.18, 3.94, 36.28], [-2.78, -1.76, 34.95], [-4.23, 1.18, 34.31], [-7.15, 2.05, 33.96], [-4.21, 3.67, 32.61], [-7.12, 4.54, 32.26], [-2.34, 0.72, 31.56], [-6.15, 1.73, 30.42], [-3.28, 3.41, 29.58], [-8.29, 4.95, 29.43], [-3.18, 0.92, 27.63], [-8.14, 2.46, 28.18], [-5.61, 3.79, 27.51], [-7.12, -2.93, 48.97], [-4.8, -1.15, 48.08], [-9.53, 0.29, 48.04], [-10.88, 3.19, 46.55], [-9.34, -2.26, 46.35], [-6.61, -0.6, 45.6], [-10.35, 0.54, 44.31], [-5.61, -3.38, 43.63], [-8.52, -2.52, 43.28], [-5.58, -0.9, 41.93], [-8.49, -0.03, 41.58], [-9.94, 2.92, 40.94], [-7.54, -2.79, 39.62], [-4.72, -1.17, 38.97], [-9.35, 0.25, 38.62], [-10.92, 3.19, 37.27], [-9.37, -2.24, 36.92], [-6.55, -0.62, 36.28], [-10.32, 0.52, 34.95], [-5.61, -3.38, 34.31], [-8.52, -2.52, 33.96], [-5.58, -0.9, 32.61], [-8.49, -0.03, 32.26], [-9.94, 2.84, 31.47], [-7.38, -2.89, 30.09], [-4.93, -1.05, 29.27], [-9.33, 0.15, 29.43], [-10.81, 2.66, 27.38], [-9.29, -2.22, 27.72], [-6.96, 0.11, 26.87], [-14.66, -0.65, 48.97], [-12.34, 1.14, 48.08], [-10.9, -4.28, 48.04], [-12.25, -1.38, 46.55], [-0.43, 0.02, 46.35], [-7.98, -5.17, 45.6], [-11.73, -4.03, 44.31], [-13.15, -1.1, 43.63], [-16.06, -0.23, 43.28], [-13.12, 1.39, 41.93], [-9.86, -4.6, 41.58], [-11.32, -1.65, 40.94], [-15.08, -0.51, 39.62], [-12.26, 1.11, 38.97], [-10.72, -4.32, 38.62], [-12.29, -1.37, 37.27], [-0.46, 0.04, 36.92], [-7.92, -5.19, 36.28], [-11.7, -4.05, 34.95], [-13.15, -1.1, 34.31], [-16.06, -0.23, 33.96], [-13.12, 1.39, 32.61], [-9.86, -4.6, 32.26], [-11.3, -1.7, 31.59], [-15.04, -0.5, 30.29], [-12.2, 1.08, 29.77], [-10.7, -4.33, 29.22], [-12.19, -1.19, 27.94], [-0.48, -0.17, 27.79], [-8.76, -5.16, 26.33]], "relaxed_positions_A": [[-12.34, 0.4, 7.03], [-10.28, 1.4, 7.17], [-6.17, -2.04, 8.09], [-12.34, 1.13, 9.13], [-10.28, 2.3, 9.38], [-4.11, -0.61, 10.77], [-10.28, 0.58, 11.07], [-6.17, -3.15, 12.04], [-4.11, -0.03, 13.02], [-10.28, 1.11, 13.38], [-4.11, -1.79, 14.63], [-6.17, -0.65, 14.98], [-12.34, 2.47, 15.97], [-4.11, -1.26, 16.95], [-6.17, -0.12, 17.3], [-10.28, 3.83, 18.55], [-6.17, -1.88, 18.91], [-12.34, 1.23, 19.89], [-4.08, -2.48, 20.93], [-6.16, -1.3, 21.18], [-10.23, 2.71, 22.71], [-6.14, -3.04, 22.81], [-12.26, 0.46, 24.5], [-10.37, 3.5, 25.08], [-6.28, -2.42, 24.96], [-8.23, 0.4, 7.03], [-6.17, 1.4, 7.17], [-8.23, 4.81, 8.09], [-8.23, 1.13, 9.13], [-6.17, 2.3, 9.38], [-6.17, 6.24, 10.77], [-6.17, 0.58, 11.07], [-8.23, 3.7, 12.04], [-6.17, 6.82, 13.02], [-6.17, 1.11, 13.38], [-6.17, 5.06, 14.63], [-2.06, -0.65, 14.98], [-8.23, 2.47, 15.97], [-6.17, 5.59, 16.95], [-2.06, -0.12, 17.3], [-6.17, 3.83, 18.55], [-8.23, 4.97, 18.91], [-8.23, 1.23, 19.89], [-6.2, 4.34, 20.89], [-2.04, -1.33, 21.23], [-6.19, 2.74, 22.75], [-8.24, 3.87, 23.01], [-8.18, 0.1, 23.67], [-6.07, 3.63, 25.02], [-8.24, 4.58, 25.34], [-4.11, 0.4, 7.03], [-2.06, 1.4, 7.17], [-14.39, -2.04, 8.09], [-4.11, 1.13, 9.13], [-12.34, -4.55, 9.38], [-12.34, -0.61, 10.77], [-2.06, 0.58, 11.07], [-4.11, 3.7, 12.04], [-12.34, -0.03, 13.02], [-2.06, 1.11, 13.38], [-12.34, -1.79, 14.63], [-14.4, -0.65, 14.98], [-4.11, 2.47, 15.97], [-12.34, -1.26, 16.95], [-14.4, -0.12, 17.3], [-12.34, -3.02, 18.55], [-14.4, -1.88, 18.91], [-4.11, 1.23, 19.89], [-12.36, -2.43, 20.87], [-14.44, -1.3, 21.13], [-12.34, -4.16, 22.59], [-4.13, 3.87, 22.8], [-4.19, 0.27, 24.34], [-12.34, -3.15, 24.7], [-14.33, -2.07, 24.87], [-10.28, -6.45, 7.03], [-8.23, -5.45, 7.17], [-10.28, -2.04, 8.09], [-10.28, -5.72, 9.13], [-8.23, -4.55, 9.38], [-8.23, -0.61, 10.77], [-14.4, 0.58, 11.07], [-10.28, -3.15, 12.04], [-8.23, -0.03, 13.02], [-14.4, 1.11, 13.38], [-8.23, -1.79, 14.63], [-10.28, -0.65, 14.98], [-10.28, -4.38, 15.97], [-8.23, -1.26, 16.95], [-10.28, -0.12, 17.3], [-8.23, -3.02, 18.55], [-10.28, -1.88, 18.91], [-10.28, -5.62, 19.89], [-8.2, -2.46, 20.83], [-10.27, -1.3, 21.15], [-8.26, -4.23, 22.45], [-10.28, -3.05, 22.69], [-10.26, -6.71, 23.63], [-8.29, -3.53, 24.64], [-10.25, -2.19, 24.91], [-5.72, 1.61, 48.97], [-3.4, 3.4, 48.08], [-8.13, 4.83, 48.04], [-3.31, 0.88, 46.55], [-7.94, 2.28, 46.35], [-5.21, 3.94, 45.61], [-2.78, -1.77, 44.31], [-4.2, 1.16, 43.63], [-7.12, 2.02, 43.28], [-4.18, 3.64, 41.93], [-7.09, 4.51, 41.58], [-2.37, 0.6, 40.94], [-6.14, 1.75, 39.62], [-3.32, 3.37, 38.97], [-7.95, 4.79, 38.62], [-3.34, 0.88, 37.27], [-7.97, 2.3, 36.92], [-5.15, 3.92, 36.28], [-2.75, -1.79, 34.95], [-4.2, 1.16, 34.31], [-7.12, 2.02, 33.96], [-4.18, 3.64, 32.62], [-7.09, 4.51, 32.26], [-2.31, 0.71, 31.62], [-6.15, 1.7, 30.44], [-3.21, 3.32, 29.64], [-8.31, 4.97, 29.44], [-3.08, 0.95, 27.54], [-8.16, 2.46, 28.18], [-5.58, 3.71, 27.57], [-7.09, -2.96, 48.97], [-4.77, -1.17, 48.08], [-9.5, 0.26, 48.04], [-10.85, 3.16, 46.55], [-9.31, -2.29, 46.35], [-6.58, -0.63, 45.61], [-10.32, 0.51, 44.31], [-5.57, -3.41, 43.63], [-8.49, -2.55, 43.28], [-5.55, -0.92, 41.93], [-8.46, -0.06, 41.58], [-9.91, 2.89, 40.94], [-7.51, -2.82, 39.62], [-4.69, -1.2, 38.97], [-9.32, 0.22, 38.62], [-10.88, 3.17, 37.27], [-9.34, -2.27, 36.92], [-6.52, -0.65, 36.28], [-10.29, 0.49, 34.95], [-5.57, -3.41, 34.31], [-8.49, -2.55, 33.96], [-5.55, -0.92, 32.62], [-8.46, -0.06, 32.26], [-9.91, 2.8, 31.51], [-7.33, -2.88, 30.09], [-4.95, -0.99, 29.11], [-9.33, 0.13, 29.45], [-10.8, 2.62, 27.39], [-9.27, -2.24, 27.75], [-6.98, 0.14, 26.87], [-14.63, -0.68, 48.97], [-12.31, 1.11, 48.08], [-10.87, -4.31, 48.04], [-12.22, -1.41, 46.55], [-0.4, -0.0, 46.35], [-7.95, -5.19, 45.61], [-11.69, -4.06, 44.31], [-13.12, -1.13, 43.63], [-16.03, -0.26, 43.28], [-13.09, 1.36, 41.93], [-9.83, -4.63, 41.58], [-11.28, -1.68, 40.94], [-15.05, -0.54, 39.62], [-12.23, 1.09, 38.97], [-10.69, -4.35, 38.62], [-12.26, -1.4, 37.27], [-0.43, 0.01, 36.92], [-7.89, -5.22, 36.28], [-11.66, -4.07, 34.95], [-13.12, -1.13, 34.31], [-16.03, -0.26, 33.96], [-13.09, 1.36, 32.62], [-9.83, -4.63, 32.26], [-11.26, -1.74, 31.63], [-15.03, -0.55, 30.31], [-12.22, 1.08, 29.69], [-10.63, -4.38, 29.26], [-12.18, -1.31, 28.03], [-0.39, -0.23, 27.72], [-8.58, -5.19, 26.44]], "largest_force_eV_per_A": 0.022}, "notes_on_the_results": {"warnings": ["Alone, the slab of SrCaGe has states deep in its gap, as a face that isn't fully reconstructed does. Its bare levels, the dipole and the work may therefore be far from a real surface's, and so may the line-up where the crystals hardly bond."]}, "run_times": ["structure search with the learned potential PET-MAD and D3 (190 atoms): 367 s on 16 vCPUs (AMD EPYC).", "r²SCAN+rVV10 potentials and edges of a bulk crystal in our DFT code, 2 runs (5 to 12 atoms): 6 to 16 s each on 16 vCPUs (AMD EPYC).", "HSE06 band edges of a bulk crystal in our DFT code, 2 runs (5 to 12 atoms): 9 to 17 s each on 16 vCPUs (AMD EPYC, Intel Xeon).", "r²SCAN+rVV10 relaxation of a slab in our DFT code (190 atoms): 3,010 s on 16 vCPUs (AMD EPYC).", "r²SCAN+rVV10 single point of a slab in our DFT code, 3 runs (90 to 190 atoms): 22 to 257 s each on 16 vCPUs (AMD EPYC, Intel Xeon).", "r²SCAN+rVV10 relaxation of a slab in our DFT code, 2 runs (90 to 100 atoms): 57 to 110 s each on 16 vCPUs (AMD EPYC)."]}